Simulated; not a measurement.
{"formula": "Y2PtAg3", "space_group": "Pmm2", "property": "plasma frequency and Fermi velocity", "method": {"name": "r²SCAN", "program": "The DFT code and BoltzTraP2 26.3.1", "known_error": "In our tests on 28 metals, its plasma frequencies missed the measured ones by 13% in the median and were mostly too high, most of all in the magnets Fe and FeSn, at 1.7 and 2.6 times the measured."}, "notes": ["BoltzTraP2 interpolated the bands from 265 irreducible k-points. The sums over the Fermi surface are at 300 K, without spin–orbit coupling. The plasma frequency is Drude's, unscreened. All electrons are taken to have one mean free path λ, which isn't calculated. Correlations that make electrons heavier are left out."], "caution": "The crystal's structure or ground state is in some doubt; see the notes after the results.", "structure": {"cell": {"a": 3.455, "b": 4.691, "c": 8.028}, "sites": [["Y", "1a", 0, 0, 0], ["Y", "1b", 0, 0.5, 0.4364], ["Pt", "1c", 0.5, 0, 0.2979], ["Ag", "1c", 0.5, 0, 0.6352], ["Ag", "1d", 0.5, 0.5, 0.1222], ["Ag", "1d", 0.5, 0.5, 0.7904]], "relaxed_in": "r²SCAN", "starting_structure": "a guess, made by putting other elements into a known structure and scaling its cell"}, "values": {"plasma_frequency_eV": 4.51, "rms_fermi_velocity_1e5_m_per_s": 5.28, "resistivity_times_mean_free_path_1e-16_ohm_m2": 13.8, "lowest_plasma_frequency_eV": 3.47, "highest_plasma_frequency_eV": 5.39, "resistivity_times_mean_free_path_along_best_axis_1e-16_ohm_m2": 10.2, "resistivity_times_mean_free_path_along_worst_axis_1e-16_ohm_m2": 20.5}, "ground_state": {"method": "r²SCAN", "program": "dft", "energy_above_hull_meV_per_atom": 127, "magnetic_order": "none"}, "notes_on_the_results": {"notes": ["The plasma frequency is 5.39 eV along b, 4.48 along c and 3.47 along a, with a root mean square of 4.51. On their own k-mesh, these sums have 0.61 states per eV and atom at the Fermi level.", "The resistivity times λ is 10.2 × 10⁻¹⁶ Ω m² along b, 14.1 along c and 20.5 along a, with a harmonic mean of 13.8.", "The remaining notes are on the crystal's structure and ground state.", "The crystal's relaxation moved far from the starting structure."]}, "run_times": {"this_property": ["r²SCAN single point with band energies (6 atoms, 336 k-points, bands at 112 k-points): 21 s on 4 vCPUs (AMD EPYC).", "r²SCAN single point with band energies, 2 runs (6 atoms, 336 k-points): 10 s (bands at 265 k-points) and 16 s (bands at 320 k-points) on 16 vCPUs (AMD EPYC).", "BoltzTraP2, band interpolation and Boltzmann transport, 2 runs (6 atoms, 5 bands): 5 s (112 irreducible k-points) and 5 s (265 irreducible k-points) on 4 vCPUs (AMD EPYC).", "Together these used 9.0 vCPU-minutes."]}}